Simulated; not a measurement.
{"formula": "Ba3Zn2Ge3", "space_group": "Cmcm", "property": "Bader charges", "method": {"name": "r²SCAN, with Bader's analysis of the density", "program": "our DFT code", "known_error": "In our tests on over 100 crystals, our DFT code's and VASP's mean charges of an element differed by 0.01 e in the median, and by about 0.3 e at most, in perchlorates, where our DFT code's match a calculation with all the electrons."}, "notes": ["Sites are numbered by element in the order of the structure's list, and are given only where an element's atoms differ by 0.05 e or more.", "A Bader charge is not an oxidation state: in a salt it's usually smaller, and in an alloy it also counts how the atoms share the space.", "Our own script averages the atoms' charges, and gives any maximum of the density on a bond between two like atoms of a non-metal or metalloid to those atoms.", "Electrons between the atoms, as in an electride, count as an atom's unless the density has a maximum there."], "caution": "The crystal's structure or ground state is in some doubt; see the notes after the results.", "structure": {"cell": {"a": 4.998, "b": 11.104, "c": 15.719}, "sites": [["Ba", "4c", 0, 0.1032, 0.25], ["Ba", "8f", 0, 0.3966, 0.1081], ["Zn", "8f", 0, 0.2942, 0.5941], ["Ge", "4c", 0, 0.7954, 0.25], ["Ge", "8f", 0, 0.1116, 0.0298]], "relaxed_in": "r²SCAN", "starting_structure": "a guess, made by putting other elements into a known structure and scaling its cell"}, "values": {"mean_charges_e": {"Ba": 1.17, "Zn": -0.1, "Ge": -1.11}, "charges_of_unlike_sites_e": {"Ge1": -1.48, "Ge2": -0.92}, "mean_basin_volumes_Å3": {"Ba": 28.2, "Zn": 20.3, "Ge": 30.9}}, "ground_state": {"method": "r²SCAN", "program": "our DFT code", "energy_above_hull_meV_per_atom": 83, "magnetic_order": "none"}, "notes_on_the_results": {"notes": ["The remaining notes are on the crystal's structure and ground state.", "The crystal's relaxation moved far from the starting structure."]}, "run_times": {"this_property": ["Our DFT code, r²SCAN single point with Bader charges (16 atoms, 240 k-points): 32 s on 16 vCPUs (Intel Xeon)."]}}